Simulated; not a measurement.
{"material": "R-3m Ba₃Nb₂O₈(01-12) on Fm-3m Ba₂MgWO₆(110)", "family": "junctions of semiconductors and insulators", "design": {"substrate": "Ba2MgWO6", "film": "Ba3Nb2O8", "fit": 1}, "method": "One abrupt interface between two stoichiometric slabs in vacuum, at 0 K, with the film strained to the substrate. Indices are on the axes of each space group's standard setting. Each crystal was relaxed beforehand in r²SCAN+rVV10 in VASP. The learned potential PET-MAD ranked its faces and endings, and with D3 chose the arrangement, and but for magnetic metals and some other magnets set the film's thinning and inner displacements and each slab's far face, which DFT holds as they are. r²SCAN+rVV10 in our DFT code (PAW, 480 eV, dipole correction) relaxed up to 6 Å on each side of the interface, and the same atoms of each slab alone, for up to three pairs of endings. The values are those of the pair with the highest work of separation less the cost of its two cuts, which is the potential's less what the bare slabs gain in DFT. Band edges are those of the unstrained bulk crystals in HSE06, plus any spin–orbit shift from r²SCAN in VASP, lined up by the atoms' potentials in each slab's middle, and followed to the interface along any field there.", "check_against_measurements": {"summary": "The valence offsets were compared with published measurements on 103 pairs, whatever face was measured, and the conduction offsets on 40, many of them derived from measured gaps. They were 0.91 and 0.93 eV off (root mean square). Half of the valence offsets were within 0.38 eV, but 19 missed by over 1 eV, and the worst by 3.9 eV. Sorted afterwards, those with a face that is said to be made neutral by a partly filled plane, or with a warning of a field, did no better than predicting no change, and those with a gap of over 6 eV were about 1.2 eV off. The work and the dipole are unchecked. About a fifth of the library was added after this comparison: most of its magnets, ordered alloys and semimetals, every crystal of over 24 atoms, and those with Pr, Nd or a noble gas.", "properties": {"valence offset": {"bar": "missed, with a mean error in a change of 0.92 eV, against a bar of 0.35 and 1.76 for predicting no change", "least_change_taken_as_resolved": "0.95 eV"}, "conduction offset": {"bar": "missed, with a mean error in a change of 0.70 eV, against a bar of 0.35 and 1.42 for predicting no change", "least_change_taken_as_resolved": "0.95 eV"}}}, "known_limit": "Our DFT code often warns that a k-mesh, which is shifted off Γ, lacks the crystal's symmetry. For 107 bulk crystals with that warning, the HSE06 gaps were within 0.1 eV of VASP's. Its effect on the slabs is untested.", "warnings": ["Nothing tests how far the two crystals would react in time, or whether this interface could be grown. Other faces, endings or oxygen contents can give very different values."], "caution": "Some of these results are doubtful; see the notes after them.", "substrate": {"formula": "Ba2MgWO6", "space_group": "Fm-3m", "lattice_lengths_A": [8.076, 8.076, 8.076], "face": "(110)", "cells_in_the_ending": 1, "outer_planes_before_relaxing": "O₂, Ba₂MgWO₂ at 1.4 Å, O₄ at 2.8 Å (the cut goes through a plane of O₄, and leaves it partly filled, with O₂)", "on_the_relaxed_bare_face": "each element's outermost atom lies at a depth of 0.0 Å for O, 1.1 Å for W, 1.3 Å for Ba and 1.6 Å for Mg", "hse06_gap_eV": 4.29, "r2scan_rvv10_gap_without_spin_orbit_coupling_eV": 3.31, "spin_orbit_coupling_included": true, "bare_ionisation_energy_eV": 7.06, "bare_electron_affinity_eV": 2.77}, "film": {"formula": "Ba3Nb2O8", "space_group": "R-3m", "lattice_lengths_A": [6.006, 6.006, 21.349], "face": "(01-12)", "cells_in_the_ending": 1, "outer_planes_before_relaxing": "O, BaO at 0.4 Å, Nb at 1.3 Å, BaO₂ at 2.1 Å", "on_the_relaxed_bare_face": "each element's outermost atom lies at a depth of 0.0 Å for O, 0.5 Å for Ba and 1.3 Å for Nb", "note": "The lattice lengths are the unstrained crystal's, and the bare levels the strained film's.", "hse06_gap_eV": 6.19, "r2scan_rvv10_gap_without_spin_orbit_coupling_eV": 5.24, "spin_orbit_coupling_included": true, "bare_ionisation_energy_eV": 6.65, "bare_electron_affinity_eV": 0.46}, "fit": "1 cell of Ba₃Nb₂O₈(01-12) on 1 of Ba₂MgWO₆(110), with [2-1-10] along [1-10], in 46.1 Å² and 122 atoms; the film is strained by +2.0% and −4.9% in the plane and +0.7% along its normal", "values": {"valence_offset_eV": -0.45, "conduction_offset_eV": 1.45, "work_of_separation_J_per_m2": 1.12, "shortest_distance_across_A": 2.12, "interface_dipole_eV": -0.86, "alignment": "straddling (type I), with the lower conduction edge in Ba₂MgWO₆ and the higher valence edge in Ba₂MgWO₆"}, "standard_errors": {}, "definitions": {"valence_offset_eV": "The film's valence edge less the substrate's.", "conduction_offset_eV": "The film's conduction edge less the substrate's.", "work_of_separation_J_per_m2": "The energy to part the interface into two relaxed slabs, with the film still strained.", "shortest_distance_across_A": "The shortest distance between an atom of the substrate and one of the film.", "interface_dipole_eV": "How far joining raises the film's levels against the substrate's, from where a common vacuum level puts them."}, "search": ["the learned potential PET-MAD, with D3's dispersion, relaxed 32 placings, and has a work of separation of 1.17 J/m² for this one", "Ba₂MgWO₆ ends, before relaxing and in one cell of its face, in O₂, Ba₂MgWO₂ at 1.4 Å, O₄ at 2.8 Å (the cut goes through a plane of O₄, and leaves it partly filled, with O₂)", "Ba₃Nb₂O₈ ends, before relaxing and in one cell of its face, in O, BaO at 0.4 Å, Nb at 1.3 Å, BaO₂ at 2.1 Å"], "other_endings": [], "bonding": "shortest distance across 2.12 Å (O–Mg, the film's atom first); contacts within 1.17 times their covalent radii and 0.7 Å of both atoms' shortest: O–Mg 2.2 per nm² at 2.12 Å, Ba–O 6.5 per nm² at 2.68–2.76 Å, Ba–W 2.2 per nm² at 3.33 Å, Nb–Ba 2.2 per nm² at 3.68 Å", "structure": {"cell_A": [[5.71, 0.0, 0.0], [0.0, 8.076, 0.0], [0.0, 0.0, 53.76]], "symbols": "O O Ba Ba Mg W O O O O O O Ba Ba Mg W O O O O O O Ba Ba Mg W O O O O O O Ba Ba Mg W O O O O O O Ba Ba Mg W O O O O O O Ba Ba Mg W O O O O O O Ba Ba Mg W O O O O O Ba O Nb O O Ba O O Nb O Ba O O Ba O Nb O O Ba O O Nb O Ba O O Ba O Nb O O Ba O O Nb O Ba O O Ba O Nb O O Ba O O Nb O Ba O", "substrate_atoms": 70, "positions_from_the_learned_potential_A": [[4.3, 4.04, 7.26], [1.41, 4.04, 7.26], [2.86, 2.2, 8.55], [2.86, 5.88, 8.55], [5.71, 0.0, 8.84], [5.71, 4.04, 8.37], [5.71, 6.05, 8.51], [5.71, 2.03, 8.51], [1.37, 4.04, 9.92], [4.34, 4.04, 9.92], [1.54, 8.07, 9.99], [4.17, 8.07, 9.99], [0.0, 5.98, 11.36], [0.0, 2.1, 11.36], [2.85, 4.04, 11.38], [2.86, 0.0, 11.42], [2.85, 1.92, 11.4], [2.85, 6.16, 11.4], [4.22, 0.0, 12.76], [1.49, 0.0, 12.76], [4.35, 4.04, 12.88], [1.36, 4.04, 12.88], [2.86, 2.02, 14.25], [2.86, 6.06, 14.25], [0.0, 0.0, 14.25], [0.0, 4.04, 14.25], [0.0, 5.97, 14.25], [0.0, 2.11, 14.25], [1.36, 4.04, 15.61], [4.35, 4.04, 15.61], [1.49, 0.0, 15.74], [4.22, 0.0, 15.74], [0.0, 6.06, 17.1], [0.0, 2.02, 17.1], [2.86, 4.04, 17.1], [2.86, 0.0, 17.1], [2.86, 1.93, 17.1], [2.86, 6.15, 17.1], [4.22, 0.0, 18.47], [1.49, 0.0, 18.47], [4.35, 4.04, 18.59], [1.36, 4.04, 18.59], [2.86, 2.02, 19.96], [2.86, 6.06, 19.96], [0.0, 0.0, 19.96], [0.0, 4.04, 19.96], [0.0, 5.97, 19.96], [0.0, 2.11, 19.96], [1.36, 4.04, 21.32], [4.35, 4.04, 21.32], [1.47, 0.0, 21.49], [4.2, 8.07, 21.46], [0.01, 6.02, 22.83], [0.01, 2.04, 22.81], [2.87, 4.03, 22.82], [2.85, 0.01, 22.83], [2.87, 1.92, 22.83], [2.84, 6.16, 22.84], [4.21, 8.06, 24.18], [1.54, 0.03, 24.27], [4.38, 4.04, 24.28], [1.41, 4.02, 24.28], [2.92, 2.13, 25.76], [2.92, 5.95, 25.63], [5.62, 8.07, 25.54], [0.06, 3.97, 25.71], [0.15, 6.01, 25.68], [0.02, 2.06, 25.65], [1.4, 3.98, 27.0], [4.41, 4.16, 26.94], [0.2, 4.6, 46.5], [3.53, 5.51, 46.03], [0.13, 1.64, 45.66], [0.62, 3.34, 45.21], [2.21, 6.99, 44.33], [4.86, 6.8, 44.25], [3.73, 1.24, 44.1], [5.24, 3.64, 43.73], [2.44, 3.54, 44.74], [0.69, 7.12, 43.3], [0.52, 0.69, 42.49], [3.53, 5.13, 42.31], [0.79, 5.8, 42.0], [3.42, 2.38, 41.69], [0.64, 3.02, 41.33], [3.51, 7.4, 41.09], [3.49, 1.03, 40.39], [4.96, 4.58, 39.64], [2.03, 4.57, 39.64], [0.64, 6.94, 39.46], [2.03, 1.23, 39.3], [4.96, 1.23, 39.29], [3.49, 4.78, 38.56], [3.49, 6.48, 37.82], [0.64, 2.78, 37.57], [3.5, 3.43, 37.28], [0.64, 0.05, 36.95], [3.5, 0.71, 36.66], [0.64, 5.09, 36.42], [0.64, 6.78, 35.68], [2.1, 2.25, 34.93], [4.88, 2.25, 34.93], [3.49, 4.61, 34.75], [4.88, 6.98, 34.59], [2.1, 6.98, 34.58], [0.64, 2.45, 33.85], [0.43, 4.23, 33.38], [3.51, 0.5, 32.9], [0.51, 1.16, 32.46], [3.34, 5.82, 32.31], [0.55, 6.37, 32.05], [2.89, 2.91, 32.1], [3.38, 4.4, 31.12], [4.52, 7.59, 30.22], [1.74, 8.05, 28.84], [0.78, 2.37, 29.87], [2.04, 4.81, 29.94], [5.1, 4.46, 30.44], [3.55, 0.35, 28.88], [3.61, 2.12, 29.25], [0.22, 5.88, 28.43], [4.33, 8.0, 27.2]], "relaxed_positions_A": [[4.3, 4.04, 7.26], [1.41, 4.04, 7.26], [2.86, 2.2, 8.55], [2.86, 5.88, 8.55], [5.71, 0.0, 8.84], [5.71, 4.04, 8.37], [5.71, 6.05, 8.51], [5.71, 2.03, 8.51], [1.37, 4.04, 9.92], [4.34, 4.04, 9.92], [1.54, 8.07, 9.99], [4.17, 8.07, 9.99], [0.0, 5.98, 11.36], [0.0, 2.1, 11.36], [2.85, 4.04, 11.38], [2.86, 0.0, 11.42], [2.85, 1.92, 11.4], [2.85, 6.16, 11.4], [4.22, 0.0, 12.76], [1.49, 0.0, 12.76], [4.35, 4.04, 12.88], [1.36, 4.04, 12.88], [2.86, 2.02, 14.25], [2.86, 6.06, 14.25], [0.0, 0.0, 14.25], [0.0, 4.04, 14.25], [0.0, 5.97, 14.25], [0.0, 2.11, 14.25], [1.36, 4.04, 15.61], [4.35, 4.04, 15.61], [1.49, 0.0, 15.74], [4.22, 0.0, 15.74], [0.0, 6.06, 17.1], [0.0, 2.02, 17.1], [2.86, 4.04, 17.1], [2.86, 0.0, 17.1], [2.86, 1.93, 17.1], [2.86, 6.15, 17.1], [4.22, 0.0, 18.47], [1.49, 0.0, 18.47], [4.35, 4.04, 18.59], [1.36, 4.04, 18.59], [2.86, 2.02, 19.96], [2.86, 6.06, 19.96], [0.0, 0.0, 19.96], [0.0, 4.04, 19.96], [0.0, 5.97, 19.96], [0.0, 2.11, 19.96], [1.36, 4.04, 21.32], [4.35, 4.04, 21.32], [1.46, 0.0, 21.5], [4.19, 8.08, 21.46], [0.01, 6.02, 22.85], [0.01, 2.05, 22.82], [2.87, 4.03, 22.82], [2.85, 0.01, 22.83], [2.87, 1.93, 22.83], [2.85, 6.16, 22.84], [4.22, 8.07, 24.18], [1.54, 0.04, 24.28], [4.38, 4.04, 24.28], [1.4, 4.02, 24.28], [2.93, 2.13, 25.74], [2.93, 5.96, 25.62], [5.62, 8.06, 25.55], [0.06, 3.96, 25.72], [0.16, 6.01, 25.68], [0.03, 2.06, 25.66], [1.41, 3.99, 26.99], [4.41, 4.17, 26.94], [0.22, 4.55, 46.5], [3.55, 5.47, 46.04], [0.15, 1.6, 45.66], [0.64, 3.3, 45.22], [2.24, 6.95, 44.34], [4.88, 6.76, 44.25], [3.75, 1.2, 44.11], [5.26, 3.6, 43.74], [2.46, 3.5, 44.75], [0.71, 7.08, 43.31], [0.54, 0.65, 42.49], [3.55, 5.09, 42.31], [0.81, 5.76, 42.0], [3.44, 2.33, 41.69], [0.66, 2.98, 41.33], [3.53, 7.36, 41.09], [3.52, 0.99, 40.39], [4.98, 4.54, 39.65], [2.05, 4.53, 39.65], [0.66, 6.9, 39.47], [2.05, 1.19, 39.3], [4.98, 1.19, 39.3], [3.52, 4.74, 38.56], [3.51, 6.44, 37.82], [0.66, 2.74, 37.57], [3.52, 3.39, 37.28], [0.66, 0.01, 36.96], [3.52, 0.67, 36.67], [0.66, 5.05, 36.43], [0.66, 6.74, 35.68], [2.12, 2.21, 34.94], [4.91, 2.21, 34.94], [3.52, 4.57, 34.76], [4.91, 6.94, 34.59], [2.12, 6.94, 34.59], [0.66, 2.41, 33.85], [0.43, 4.18, 33.36], [3.52, 0.46, 32.91], [0.53, 1.11, 32.47], [3.35, 5.8, 32.3], [0.56, 6.34, 32.06], [2.9, 2.88, 32.12], [3.37, 4.38, 31.11], [4.54, 7.63, 30.23], [1.73, 8.02, 28.93], [0.75, 2.32, 29.96], [2.01, 4.79, 29.96], [5.09, 4.45, 30.42], [3.54, 0.35, 28.9], [3.58, 2.13, 29.25], [0.21, 5.88, 28.44], [4.28, 7.99, 27.2]], "largest_force_eV_per_A": 0.032}, "notes_on_the_results": {"warnings": ["Ba₂MgWO₆'s bare levels, and so the dipole, are those of its partly filled plane, and may be far from a real surface's. So may the line-up, where the crystals hardly bond.", "The joined cell has rearranged, moving an atom of O in Ba₃Nb₂O₈ by 1.5 Å, and another search could end elsewhere."]}, "run_times": ["structure search with the learned potential PET-MAD and D3 (122 atoms): 440 s on 16 vCPUs (AMD EPYC).", "r²SCAN+rVV10 potentials and edges of a bulk crystal in our DFT code, 2 runs (10 to 13 atoms): 6 to 14 s each on 16 vCPUs (AMD EPYC).", "HSE06 band edges of a bulk crystal in our DFT code, 2 runs (10 to 13 atoms): 11 to 14 s each on 16 vCPUs (AMD EPYC).", "r²SCAN+rVV10 relaxation of a slab in our DFT code, 3 runs (52 to 122 atoms): 48 to 416 s each on 16 vCPUs (Intel Xeon).", "r²SCAN+rVV10 single point of a slab in our DFT code, 3 runs (52 to 122 atoms): 39 to 242 s each on 16 vCPUs (Intel Xeon)."]}